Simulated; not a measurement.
{"series": "Thermal ALD on Rh(211) from Rh(acac)(CO)2", "what_changes": "the co-reactant", "about": "These values are gathered from the members' own records, and the series may have further members that aren't given here. A pair of members is compared in the methods that have both. The methods disagree on it if two put it in opposite orders, each by more than any stated margin, and it's otherwise too close to tell if one is within that margin. Signs are counted likewise. A percentage is null where the mean size is within the margin. Agreement between methods doesn't show that they're right.", "quantities": [{"quantity": "the lowest temperature at which the film grows, limited or not, in K", "methods_and_checks": ["Our own mean-field simulations of thermal ALD on one face of the film, every 25 °C from 50 to 650 °C, with rate constants from plane-wave DFT: rev-vdW-DF2's structures and vibrations, and each functional's single points. Doses are 10 Pa of the precursor for 2 s and 100 Pa of each co-reactant for 10 s. optB88-vdW is close kin to rev-vdW-DF2, and RPBE has no dispersion, which can give a molecule a false barrier to landing. The model has only the film's own surface and buries free carbon only where a quantity says so, so it can miss the decomposition that ends a real window. It assumes that by-products never return, so that an uphill cycle can run, that a dose of Si or B limits itself, and that just one layer of a compound film can react in a cycle, and mixes freely. It also assumes that H and a co-reactant's own species don't crowd the precursor's, though in DFT's layers they do. Many windows rest on that, so a note gives rev-vdW-DF2's value with shared crowding where it differs. Each cycle has its own list of steps, whose choice can change a carbon-bearing precursor's growth hundreds of times, and decide whether there is any. A full layer can jam, since a step's products need their whole size in it, which can give a false lack of growth. Growth can be very sensitive to those sizes: making one residue 7% smaller cut one cycle's a hundredfold, and giving fragments that differ only in H their own sizes, in place of one, moved some onsets by over 200 K, in several functionals alike. Growth counts as the film's where it's near its composition, the precursor doesn't go on depositing with its residues, and no one foreign solid stays favoured, with over one atom a nm² of its foreign elements on the face, through all the doses (in unlimited growth, the precursor's) of the last cycle, or of most of the last ones where they swing. One usually is after some dose, so a real film may be impure. Growth doesn't count as self-limited where a longer dose of the precursor, or of a co-reactant with Al or Zn, was found to raise the deposit steeply, to several layers. All four functionals put every checked deposition from a halide, a carbonyl or RuO4 too far uphill, by about half of its enthalpy's mean size, so a lack of growth, or etching, may be false even where they agree. This model missed our pass mark against published processes (70% of each outcome right, and temperatures within 50 K, better than guessing their median and 75% in order). So did an earlier version, whose cases guided its changes. It ran at its own doses, on flat faces, and is fitted to no case, but wasn't built blind to any. Growth counted, self-limited or not, at any temperature that the paper tried, unless one foreign solid stayed favoured. The figures are rev-vdW-DF2's. Its new cases are too few for a pass. Of 6 processes that grew the metal, it grew it in 3, but all of those are just old cases with one more dose. In 6 that grew an oxide or a nitride, it grew no metal, but nothing else either. For 7 precursors, its temperatures of decomposition were a mean 219 K from the published ones (42% of the absolute temperature; +162 K with its sign), or 120 K (23%; +40 K) if their carbon can become graphite, against 85 K for guessing their median. Many of the published ones are only upper bounds, and one is disputed. On the old cases, which are no test of the changes, it grew the metal in 19 of the 24 that did (RPBE in 4, and rev-vdW-DF2 in 2 if every adsorbate crowds every other), and wrongly in 3 of the 11 that didn't. It was off by 78 K (16%; +58 K) in 18 lowest reported temperatures of growth, against 47 K for guessing, and by 267 K (50%; +255 K) in 8 of decomposition, or 126 K (24%; +37 K) with graphite, against 86 K. Temperatures outside 50 to 650 °C count as those ends, and without graphite 9 of the 15 precursors didn't decompose below 650 °C. Most of the processes that grew the metal burn the ligands of Ru, Rh or Ir, and none confirms the model's growth from a chloride, or of a silicide or an aluminide. The model also missed our pass mark on published processes for Co, Cu, Ni, Pt, W and four nitrides, with no silicide or aluminide among them. They were listed beforehand, but the model was then changed after runs on closely related cycles, and a few weren't calculated. In rev-vdW-DF2 it grew the metal in 13 of 15 that did (7 if every adsorbate crowds every other, and 4 in RPBE), though two of those were only a Cu precursor's own decomposition. The count stayed at 13 until more of nitrogen's steps were added, which made it 14, but that came after these results had been seen, so the gain is no test. It grew the metal in just 2 of 12 more that had been set aside as poorer tests. It grew a conducting nitride in 2 of 10 that did, and only from 450 °C. Of 28 that gave an oxide, another nitride or nothing, it wrongly grew the conductor in 11 (4 with that crowding), and nothing in 14. With O₂ or O₃ as the only co-reactant, all 12 processes of Co, Cu, Ni and W really gave oxides, but it gave the metal in 7. It was off by a mean 122 K (23% of the absolute temperature; +89 K with its sign) in 11 lowest reported temperatures of growth, most of all on the nitrides, against 79 K for guessing their median. In 11 temperatures of decomposition, many only bounds and none on Cu or Ni, it was off by 264 K (51%; +264 K), or 135 K (26%; +84 K) with graphite, against 66 K. Those figures count as 650 °C the 2 that didn't grow below that, and the 7 that didn't decompose (1 with graphite)."], "members": [{"member": "Al(CH3)3", "note": "None up to 923 K in rev-vdW-DF2, r²SCAN+rVV10, optB88-vdW and RPBE. In the model all sites are alike, and each fragment and top has the best place that was found, so on this face every site can act as the step's edge, and the terraces have no paths of their own. As the precursor lands, a ligand already lets go of much of its hold on the metal, so its binding includes that, and its first barriers aren't those of the whole molecule. Whether a search finds such a form is partly chance, and can make similar precursors' binding differ by over 2 eV. The precursor's carbon has no sink in the model's main runs, so any that stays shuts the face, and limits the growth by assumption. A lack of deposition by the precursor alone, or a window's upper end, is therefore no sign that it's stable. In the other limit, if its carbon can also become graphite with no barrier, which may be too easy, the precursor alone first goes on depositing at 125 °C in rev-vdW-DF2. Only bare C atoms and chains become graphite, so any other fragments can jam the face, and delay that by over 100 K. Near or below the simulated amounts of C*, DFT's layers rebuild the face or react, so their saturation is unsure, and a real face may go on reacting."}, {"member": "B2H6", "note": "None up to 923 K in rev-vdW-DF2, r²SCAN+rVV10, optB88-vdW and RPBE. In the model all sites are alike, and each fragment and top has the best place that was found, so on this face every site can act as the step's edge, and the terraces have no paths of their own. As the precursor lands, a ligand already lets go of much of its hold on the metal, so its binding includes that, and its first barriers aren't those of the whole molecule. Whether a search finds such a form is partly chance, and can make similar precursors' binding differ by over 2 eV. The precursor's carbon has no sink in the model's main runs, so any that stays shuts the face, and limits the growth by assumption. A lack of deposition by the precursor alone, or a window's upper end, is therefore no sign that it's stable. In the other limit, if its carbon can also become graphite with no barrier, which may be too easy, the precursor alone first goes on depositing at 125 °C in rev-vdW-DF2. Only bare C atoms and chains become graphite, so any other fragments can jam the face, and delay that by over 100 K. Near or below the simulated amounts of B* and C*, DFT's layers rebuild the face or react, so their saturation is unsure, and a real face may go on reacting."}, {"member": "CH3OH", "note": "None up to 923 K in rev-vdW-DF2, r²SCAN+rVV10, optB88-vdW and RPBE. The cycles already deposit from 898 K in rev-vdW-DF2 (solid C), 898 K in r²SCAN+rVV10 (solid C) and 798 K in optB88-vdW (solid C), and only the favouring of that solid keeps this from counting. How much of it would form wasn't calculated. In the model all sites are alike, and each fragment and top has the best place that was found, so on this face every site can act as the step's edge, and the terraces have no paths of their own. As the precursor lands, a ligand already lets go of much of its hold on the metal, so its binding includes that, and its first barriers aren't those of the whole molecule. Whether a search finds such a form is partly chance, and can make similar precursors' binding differ by over 2 eV. The precursor's carbon has no sink in the model's main runs, so any that stays shuts the face, and limits the growth by assumption. A lack of deposition by the precursor alone, or a window's upper end, is therefore no sign that it's stable. In the other limit, if its carbon can also become graphite with no barrier, which may be too easy, the precursor alone first goes on depositing at 125 °C in rev-vdW-DF2. Only bare C atoms and chains become graphite, so any other fragments can jam the face, and delay that by over 100 K. Near or below the simulated amounts of C*, DFT's layers rebuild the face or react, so their saturation is unsure, and a real face may go on reacting."}, {"member": "H2", "note": "With shared crowding, 448 K. The cycles already deposit from 373 K in rev-vdW-DF2 (solid C), 398 K in r²SCAN+rVV10 (solid C), 348 K in optB88-vdW (solid C) and 373 K in RPBE (solid C), and only the favouring of that solid keeps this from counting. How much of it would form wasn't calculated. At 275 °C rev-vdW-DF2 favours solid C after Rh(acac)(CO)2, by 1.07 eV an atom. The model keeps such atoms on top, for another dose to remove, so a real film may be less pure, or that solid. In the model all sites are alike, and each fragment and top has the best place that was found, so on this face every site can act as the step's edge, and the terraces have no paths of their own. As the precursor lands, a ligand already lets go of much of its hold on the metal, so its binding includes that, and its first barriers aren't those of the whole molecule. Whether a search finds such a form is partly chance, and can make similar precursors' binding differ by over 2 eV. The precursor's carbon has no sink in the model's main runs, so any that stays shuts the face, and limits the growth by assumption. A lack of deposition by the precursor alone, or a window's upper end, is therefore no sign that it's stable. In the other limit, if its carbon can also become graphite with no barrier, which may be too easy, the precursor alone first goes on depositing at 125 °C in rev-vdW-DF2. Only bare C atoms and chains become graphite, so any other fragments can jam the face, and delay that by over 100 K. Near or below the simulated amounts of C*, DFT's layers rebuild the face or react, so their saturation is unsure, and a real face may go on reacting.", "rev-vdW-DF2": 423.0, "r²SCAN+rVV10": 423.0, "optB88-vdW": 398.0, "RPBE": 398.0}, {"member": "H2O", "note": "With shared crowding, 848 K. The cycles already deposit from 373 K in rev-vdW-DF2 (solid C), 398 K in r²SCAN+rVV10 (solid C), 373 K in optB88-vdW (solid C) and 398 K in RPBE (solid C), and only the favouring of that solid keeps this from counting. How much of it would form wasn't calculated. At 275 °C rev-vdW-DF2 favours solid C after Rh(acac)(CO)2, by 1.05 eV an atom. The model keeps such atoms on top, for another dose to remove, so a real film may be less pure, or that solid. In the model all sites are alike, and each fragment and top has the best place that was found, so on this face every site can act as the step's edge, and the terraces have no paths of their own. As the precursor lands, a ligand already lets go of much of its hold on the metal, so its binding includes that, and its first barriers aren't those of the whole molecule. Whether a search finds such a form is partly chance, and can make similar precursors' binding differ by over 2 eV. The precursor's carbon has no sink in the model's main runs, so any that stays shuts the face, and limits the growth by assumption. A lack of deposition by the precursor alone, or a window's upper end, is therefore no sign that it's stable. In the other limit, if its carbon can also become graphite with no barrier, which may be too easy, the precursor alone first goes on depositing at 125 °C in rev-vdW-DF2. Only bare C atoms and chains become graphite, so any other fragments can jam the face, and delay that by over 100 K. At 125 °C in r²SCAN+rVV10 the cycles don't settle, but swing, and their mean is given. Such swings need the model's uniform layer, and may not be real. Near or below the simulated amounts of C*, DFT's layers rebuild the face or react, so their saturation is unsure, and a real face may go on reacting.", "rev-vdW-DF2": 398.0, "r²SCAN+rVV10": 423.0, "optB88-vdW": 398.0, "RPBE": 448.0}, {"member": "HCOOH", "note": "The cycles already deposit from 398 K in rev-vdW-DF2 (solid C), 423 K in r²SCAN+rVV10 (solid C), 423 K in optB88-vdW (solid C) and 623 K in RPBE (solid C), and only the favouring of that solid keeps this from counting. How much of it would form wasn't calculated. At 375 °C rev-vdW-DF2 favours solid C after Rh(acac)(CO)2, by 0.97 eV an atom. The model keeps such atoms on top, for another dose to remove, so a real film may be less pure, or that solid. In the model all sites are alike, and each fragment and top has the best place that was found, so on this face every site can act as the step's edge, and the terraces have no paths of their own. As the precursor lands, a ligand already lets go of much of its hold on the metal, so its binding includes that, and its first barriers aren't those of the whole molecule. Whether a search finds such a form is partly chance, and can make similar precursors' binding differ by over 2 eV. The precursor's carbon has no sink in the model's main runs, so any that stays shuts the face, and limits the growth by assumption. A lack of deposition by the precursor alone, or a window's upper end, is therefore no sign that it's stable. In the other limit, if its carbon can also become graphite with no barrier, which may be too easy, the precursor alone first goes on depositing at 125 °C in rev-vdW-DF2. Only bare C atoms and chains become graphite, so any other fragments can jam the face, and delay that by over 100 K.", "rev-vdW-DF2": 598.0, "r²SCAN+rVV10": 623.0, "optB88-vdW": 598.0, "RPBE": 723.0}, {"member": "N2H4", "note": "With shared crowding, 648 K. The cycles already deposit from 373 K in rev-vdW-DF2 (solid C), 423 K in r²SCAN+rVV10 (solid C), 398 K in optB88-vdW (solid C) and 498 K in RPBE (solid C), and only the favouring of that solid keeps this from counting. How much of it would form wasn't calculated. At 325 °C rev-vdW-DF2 favours solid C after Rh(acac)(CO)2, by 1.02 eV an atom. The model keeps such atoms on top, for another dose to remove, so a real film may be less pure, or that solid. In the model all sites are alike, and each fragment and top has the best place that was found, so on this face every site can act as the step's edge, and the terraces have no paths of their own. As the precursor lands, a ligand already lets go of much of its hold on the metal, so its binding includes that, and its first barriers aren't those of the whole molecule. Whether a search finds such a form is partly chance, and can make similar precursors' binding differ by over 2 eV. The precursor's carbon has no sink in the model's main runs, so any that stays shuts the face, and limits the growth by assumption. A lack of deposition by the precursor alone, or a window's upper end, is therefore no sign that it's stable. In the other limit, if its carbon can also become graphite with no barrier, which may be too easy, the precursor alone first goes on depositing at 125 °C in rev-vdW-DF2. Only bare C atoms and chains become graphite, so any other fragments can jam the face, and delay that by over 100 K.", "rev-vdW-DF2": 498.0, "r²SCAN+rVV10": 498.0, "optB88-vdW": 498.0, "RPBE": 523.0}, {"member": "NH3", "note": "With shared crowding, 898 K. The cycles already deposit from 548 K in rev-vdW-DF2 (solid C), 548 K in r²SCAN+rVV10 (solid C), 498 K in optB88-vdW (solid C) and 548 K in RPBE (solid C), and only the favouring of that solid keeps this from counting. How much of it would form wasn't calculated. At 375 °C rev-vdW-DF2 favours solid C after Rh(acac)(CO)2, by 0.97 eV an atom. The model keeps such atoms on top, for another dose to remove, so a real film may be less pure, or that solid. In the model all sites are alike, and each fragment and top has the best place that was found, so on this face every site can act as the step's edge, and the terraces have no paths of their own. As the precursor lands, a ligand already lets go of much of its hold on the metal, so its binding includes that, and its first barriers aren't those of the whole molecule. Whether a search finds such a form is partly chance, and can make similar precursors' binding differ by over 2 eV. The precursor's carbon has no sink in the model's main runs, so any that stays shuts the face, and limits the growth by assumption. A lack of deposition by the precursor alone, or a window's upper end, is therefore no sign that it's stable. In the other limit, if its carbon can also become graphite with no barrier, which may be too easy, the precursor alone first goes on depositing at 125 °C in rev-vdW-DF2. Only bare C atoms and chains become graphite, so any other fragments can jam the face, and delay that by over 100 K. Near or below the simulated amounts of C*, DFT's layers rebuild the face or react, so their saturation is unsure, and a real face may go on reacting.", "rev-vdW-DF2": 623.0, "r²SCAN+rVV10": 648.0, "optB88-vdW": 623.0, "RPBE": 598.0}, {"member": "O2", "note": "With shared crowding, 673 K. The cycles already deposit from 348 K in rev-vdW-DF2 (solid C), 348 K in optB88-vdW (solid C) and 373 K in RPBE (solid C), and only the favouring of that solid keeps this from counting. How much of it would form wasn't calculated. At 275 °C rev-vdW-DF2 favours solid C after Rh(acac)(CO)2, by 1.05 eV an atom; and RhO2 after O2, by 0.46 eV an atom. The model keeps such atoms on top, for another dose to remove, so a real film may be less pure, or that solid. In the model all sites are alike, and each fragment and top has the best place that was found, so on this face every site can act as the step's edge, and the terraces have no paths of their own. As the precursor lands, a ligand already lets go of much of its hold on the metal, so its binding includes that, and its first barriers aren't those of the whole molecule. Whether a search finds such a form is partly chance, and can make similar precursors' binding differ by over 2 eV. The precursor's carbon has no sink in the model's main runs, so any that stays shuts the face, and limits the growth by assumption. A lack of deposition by the precursor alone, or a window's upper end, is therefore no sign that it's stable. In the other limit, if its carbon can also become graphite with no barrier, which may be too easy, the precursor alone first goes on depositing at 125 °C in rev-vdW-DF2. Only bare C atoms and chains become graphite, so any other fragments can jam the face, and delay that by over 100 K. RhO2 leaves as fast as its vapour pressure in the model allows at 350 to 425 °C in RPBE. That rate is an upper bound, and the pressure can be several powers of ten off, so any etching, onset or end of growth there is unsure. In rev-vdW-DF2 at 50 to 150 and 325 to 650 °C the cycles leave over 1.5 units of adsorbed oxide on each nm². It's crowded by its footprint, a rough rule on which the growth can depend strongly. Near or below the simulated amounts of C* and O*, DFT's layers rebuild the face or react, so their saturation is unsure, and a real face may go on reacting.", "rev-vdW-DF2": 423.0, "r²SCAN+rVV10": 423.0, "optB88-vdW": 398.0, "RPBE": 423.0}, {"member": "O2 and then H2", "note": "With shared crowding, 373 K. The cycles already deposit from 323 K in r²SCAN+rVV10 (solid C) and 373 K in RPBE (solid C), and only the favouring of that solid keeps this from counting. How much of it would form wasn't calculated. At 250 °C rev-vdW-DF2 favours solid C after Rh(acac)(CO)2, by 1.11 eV an atom; and RhO2 after O2, by 0.48 eV an atom. The model keeps such atoms on top, for another dose to remove, so a real film may be less pure, or that solid. In the model all sites are alike, and each fragment and top has the best place that was found, so on this face every site can act as the step's edge, and the terraces have no paths of their own. As the precursor lands, a ligand already lets go of much of its hold on the metal, so its binding includes that, and its first barriers aren't those of the whole molecule. Whether a search finds such a form is partly chance, and can make similar precursors' binding differ by over 2 eV. The precursor's carbon has no sink in the model's main runs, so any that stays shuts the face, and limits the growth by assumption. A lack of deposition by the precursor alone, or a window's upper end, is therefore no sign that it's stable. In the other limit, if its carbon can also become graphite with no barrier, which may be too easy, the precursor alone first goes on depositing at 125 °C in rev-vdW-DF2. Only bare C atoms and chains become graphite, so any other fragments can jam the face, and delay that by over 100 K. RhO2 leaves as fast as its vapour pressure in the model allows at 350 to 425 °C in RPBE. That rate is an upper bound, and the pressure can be several powers of ten off, so any etching, onset or end of growth there is unsure. At 125 °C in r²SCAN+rVV10; 50 °C in RPBE the cycles don't settle, but swing, and their mean is given. Such swings need the model's uniform layer, and may not be real. Near or below the simulated amounts of C* and O*, DFT's layers rebuild the face or react, so their saturation is unsure, and a real face may go on reacting.", "rev-vdW-DF2": 348.0, "r²SCAN+rVV10": 373.0, "optB88-vdW": 348.0, "RPBE": 398.0}, {"member": "O3", "note": "With shared crowding, 673 K. At 250 °C rev-vdW-DF2 favours solid C after Rh(acac)(CO)2, by 1.07 eV an atom; and RhO2 after O3, by 1.06 eV an atom. The model keeps such atoms on top, for another dose to remove, so a real film may be less pure, or that solid. In the model all sites are alike, and each fragment and top has the best place that was found, so on this face every site can act as the step's edge, and the terraces have no paths of their own. As the precursor lands, a ligand already lets go of much of its hold on the metal, so its binding includes that, and its first barriers aren't those of the whole molecule. Whether a search finds such a form is partly chance, and can make similar precursors' binding differ by over 2 eV. The precursor's carbon has no sink in the model's main runs, so any that stays shuts the face, and limits the growth by assumption. A lack of deposition by the precursor alone, or a window's upper end, is therefore no sign that it's stable. In the other limit, if its carbon can also become graphite with no barrier, which may be too easy, the precursor alone first goes on depositing at 125 °C in rev-vdW-DF2. Only bare C atoms and chains become graphite, so any other fragments can jam the face, and delay that by over 100 K. RhO2 leaves as fast as its vapour pressure in the model allows at 375 to 650 °C in RPBE. That rate is an upper bound, and the pressure can be several powers of ten off, so any etching, onset or end of growth there is unsure. In rev-vdW-DF2 at 50 to 200 and 325 to 650 °C the cycles leave over 1.5 units of adsorbed oxide on each nm². It's crowded by its footprint, a rough rule on which the growth can depend strongly. Near or below the simulated amounts of C* and O*, DFT's layers rebuild the face or react, so their saturation is unsure, and a real face may go on reacting.", "rev-vdW-DF2": 348.0, "r²SCAN+rVV10": 423.0, "optB88-vdW": 348.0, "RPBE": 348.0}, {"member": "O3 and then H2", "note": "Perhaps lower in r²SCAN+rVV10. With shared crowding, 473 K. At 250 °C rev-vdW-DF2 favours solid C after Rh(acac)(CO)2, by 1.11 eV an atom; and RhO2 after O3, by 1.06 eV an atom. The model keeps such atoms on top, for another dose to remove, so a real film may be less pure, or that solid. In the model all sites are alike, and each fragment and top has the best place that was found, so on this face every site can act as the step's edge, and the terraces have no paths of their own. As the precursor lands, a ligand already lets go of much of its hold on the metal, so its binding includes that, and its first barriers aren't those of the whole molecule. Whether a search finds such a form is partly chance, and can make similar precursors' binding differ by over 2 eV. The precursor's carbon has no sink in the model's main runs, so any that stays shuts the face, and limits the growth by assumption. A lack of deposition by the precursor alone, or a window's upper end, is therefore no sign that it's stable. In the other limit, if its carbon can also become graphite with no barrier, which may be too easy, the precursor alone first goes on depositing at 125 °C in rev-vdW-DF2. Only bare C atoms and chains become graphite, so any other fragments can jam the face, and delay that by over 100 K. RhO2 leaves as fast as its vapour pressure in the model allows at 375 to 650 °C in RPBE. That rate is an upper bound, and the pressure can be several powers of ten off, so any etching, onset or end of growth there is unsure. At 125 °C in r²SCAN+rVV10 the cycles don't settle, but swing, and their mean is given. Such swings need the model's uniform layer, and may not be real. Near or below the simulated amounts of C* and O*, DFT's layers rebuild the face or react, so their saturation is unsure, and a real face may go on reacting.", "rev-vdW-DF2": 348.0, "r²SCAN+rVV10": 323.0, "optB88-vdW": 348.0, "RPBE": 348.0}, {"member": "Si2H6", "note": "None up to 923 K in rev-vdW-DF2, r²SCAN+rVV10, optB88-vdW and RPBE. In the model all sites are alike, and each fragment and top has the best place that was found, so on this face every site can act as the step's edge, and the terraces have no paths of their own. As the precursor lands, a ligand already lets go of much of its hold on the metal, so its binding includes that, and its first barriers aren't those of the whole molecule. Whether a search finds such a form is partly chance, and can make similar precursors' binding differ by over 2 eV. The precursor's carbon has no sink in the model's main runs, so any that stays shuts the face, and limits the growth by assumption. A lack of deposition by the precursor alone, or a window's upper end, is therefore no sign that it's stable. In the other limit, if its carbon can also become graphite with no barrier, which may be too easy, the precursor alone first goes on depositing at 125 °C in rev-vdW-DF2. Only bare C atoms and chains become graphite, so any other fragments can jam the face, and delay that by over 100 K. Near or below the simulated amounts of C* and Si*, DFT's layers rebuild the face or react, so their saturation is unsure, and a real face may go on reacting."}, {"member": "SiH4", "note": "None up to 923 K in rev-vdW-DF2, r²SCAN+rVV10, optB88-vdW and RPBE. In the model all sites are alike, and each fragment and top has the best place that was found, so on this face every site can act as the step's edge, and the terraces have no paths of their own. As the precursor lands, a ligand already lets go of much of its hold on the metal, so its binding includes that, and its first barriers aren't those of the whole molecule. Whether a search finds such a form is partly chance, and can make similar precursors' binding differ by over 2 eV. The precursor's carbon has no sink in the model's main runs, so any that stays shuts the face, and limits the growth by assumption. A lack of deposition by the precursor alone, or a window's upper end, is therefore no sign that it's stable. In the other limit, if its carbon can also become graphite with no barrier, which may be too easy, the precursor alone first goes on depositing at 125 °C in rev-vdW-DF2. Only bare C atoms and chains become graphite, so any other fragments can jam the face, and delay that by over 100 K. Near or below the simulated amounts of C* and Si*, DFT's layers rebuild the face or react, so their saturation is unsure, and a real face may go on reacting."}], "agreement": {"margin": 25.0, "all methods but RPBE": {"on_each_member's_sign": {"agree": 9, "disagree": 0}, "on_each_pair's_order": {"agree": 26, "disagree": 0, "too_close_to_tell": 10}}, "all methods": {"on_each_member's_sign": {"agree": 9, "disagree": 0}, "on_each_pair's_order": {"agree": 24, "disagree": 1, "too_close_to_tell": 11}}, "r²SCAN+rVV10 against rev-vdW-DF2": {"on_each_member's_sign": {"agree": 9, "disagree": 0}, "on_each_pair's_order": {"agree": 26, "disagree": 0, "too_close_to_tell": 10}, "mean_difference": 16.7, "mean_absolute_difference_as_percent_of_the_mean_size": 5.0, "mean_absolute_difference_in_changes_between_members_as_percent_of_their_mean_size": 25.3}, "optB88-vdW against rev-vdW-DF2": {"on_each_member's_sign": {"agree": 9, "disagree": 0}, "on_each_pair's_order": {"agree": 29, "disagree": 0, "too_close_to_tell": 7}, "mean_difference": -5.56, "mean_absolute_difference_as_percent_of_the_mean_size": 1.2, "mean_absolute_difference_in_changes_between_members_as_percent_of_their_mean_size": 8.0}, "RPBE against rev-vdW-DF2": {"on_each_member's_sign": {"agree": 9, "disagree": 0}, "on_each_pair's_order": {"agree": 27, "disagree": 0, "too_close_to_tell": 9}, "mean_difference": 22.2, "mean_absolute_difference_as_percent_of_the_mean_size": 7.5, "mean_absolute_difference_in_changes_between_members_as_percent_of_their_mean_size": 43.7}}}, {"quantity": "the width of the film's window of self-limited growth up to 400 °C, in K (25 for each temperature in it)", "methods_and_checks": ["Our own mean-field simulations of thermal ALD on one face of the film, every 25 °C from 50 to 650 °C, with rate constants from plane-wave DFT: rev-vdW-DF2's structures and vibrations, and each functional's single points. Doses are 10 Pa of the precursor for 2 s and 100 Pa of each co-reactant for 10 s. optB88-vdW is close kin to rev-vdW-DF2, and RPBE has no dispersion, which can give a molecule a false barrier to landing. The model has only the film's own surface and buries free carbon only where a quantity says so, so it can miss the decomposition that ends a real window. It assumes that by-products never return, so that an uphill cycle can run, that a dose of Si or B limits itself, and that just one layer of a compound film can react in a cycle, and mixes freely. It also assumes that H and a co-reactant's own species don't crowd the precursor's, though in DFT's layers they do. Many windows rest on that, so a note gives rev-vdW-DF2's value with shared crowding where it differs. Each cycle has its own list of steps, whose choice can change a carbon-bearing precursor's growth hundreds of times, and decide whether there is any. A full layer can jam, since a step's products need their whole size in it, which can give a false lack of growth. Growth can be very sensitive to those sizes: making one residue 7% smaller cut one cycle's a hundredfold, and giving fragments that differ only in H their own sizes, in place of one, moved some onsets by over 200 K, in several functionals alike. Growth counts as the film's where it's near its composition, the precursor doesn't go on depositing with its residues, and no one foreign solid stays favoured, with over one atom a nm² of its foreign elements on the face, through all the doses (in unlimited growth, the precursor's) of the last cycle, or of most of the last ones where they swing. One usually is after some dose, so a real film may be impure. Growth doesn't count as self-limited where a longer dose of the precursor, or of a co-reactant with Al or Zn, was found to raise the deposit steeply, to several layers. All four functionals put every checked deposition from a halide, a carbonyl or RuO4 too far uphill, by about half of its enthalpy's mean size, so a lack of growth, or etching, may be false even where they agree. This model missed our pass mark against published processes (70% of each outcome right, and temperatures within 50 K, better than guessing their median and 75% in order). So did an earlier version, whose cases guided its changes. It ran at its own doses, on flat faces, and is fitted to no case, but wasn't built blind to any. Growth counted, self-limited or not, at any temperature that the paper tried, unless one foreign solid stayed favoured. The figures are rev-vdW-DF2's. Its new cases are too few for a pass. Of 6 processes that grew the metal, it grew it in 3, but all of those are just old cases with one more dose. In 6 that grew an oxide or a nitride, it grew no metal, but nothing else either. For 7 precursors, its temperatures of decomposition were a mean 219 K from the published ones (42% of the absolute temperature; +162 K with its sign), or 120 K (23%; +40 K) if their carbon can become graphite, against 85 K for guessing their median. Many of the published ones are only upper bounds, and one is disputed. On the old cases, which are no test of the changes, it grew the metal in 19 of the 24 that did (RPBE in 4, and rev-vdW-DF2 in 2 if every adsorbate crowds every other), and wrongly in 3 of the 11 that didn't. It was off by 78 K (16%; +58 K) in 18 lowest reported temperatures of growth, against 47 K for guessing, and by 267 K (50%; +255 K) in 8 of decomposition, or 126 K (24%; +37 K) with graphite, against 86 K. Temperatures outside 50 to 650 °C count as those ends, and without graphite 9 of the 15 precursors didn't decompose below 650 °C. Most of the processes that grew the metal burn the ligands of Ru, Rh or Ir, and none confirms the model's growth from a chloride, or of a silicide or an aluminide. The model also missed our pass mark on published processes for Co, Cu, Ni, Pt, W and four nitrides, with no silicide or aluminide among them. They were listed beforehand, but the model was then changed after runs on closely related cycles, and a few weren't calculated. In rev-vdW-DF2 it grew the metal in 13 of 15 that did (7 if every adsorbate crowds every other, and 4 in RPBE), though two of those were only a Cu precursor's own decomposition. The count stayed at 13 until more of nitrogen's steps were added, which made it 14, but that came after these results had been seen, so the gain is no test. It grew the metal in just 2 of 12 more that had been set aside as poorer tests. It grew a conducting nitride in 2 of 10 that did, and only from 450 °C. Of 28 that gave an oxide, another nitride or nothing, it wrongly grew the conductor in 11 (4 with that crowding), and nothing in 14. With O₂ or O₃ as the only co-reactant, all 12 processes of Co, Cu, Ni and W really gave oxides, but it gave the metal in 7. It was off by a mean 122 K (23% of the absolute temperature; +89 K with its sign) in 11 lowest reported temperatures of growth, most of all on the nitrides, against 79 K for guessing their median. In 11 temperatures of decomposition, many only bounds and none on Cu or Ni, it was off by 264 K (51%; +264 K), or 135 K (26%; +84 K) with graphite, against 66 K. Those figures count as 650 °C the 2 that didn't grow below that, and the 7 that didn't decompose (1 with graphite)."], "members": [{"member": "Al(CH3)3", "note": "In the model all sites are alike, and each fragment and top has the best place that was found, so on this face every site can act as the step's edge, and the terraces have no paths of their own. As the precursor lands, a ligand already lets go of much of its hold on the metal, so its binding includes that, and its first barriers aren't those of the whole molecule. Whether a search finds such a form is partly chance, and can make similar precursors' binding differ by over 2 eV. The precursor's carbon has no sink in the model's main runs, so any that stays shuts the face, and limits the growth by assumption. A lack of deposition by the precursor alone, or a window's upper end, is therefore no sign that it's stable. In the other limit, if its carbon can also become graphite with no barrier, which may be too easy, the precursor alone first goes on depositing at 125 °C in rev-vdW-DF2. Only bare C atoms and chains become graphite, so any other fragments can jam the face, and delay that by over 100 K. Near or below the simulated amounts of C*, DFT's layers rebuild the face or react, so their saturation is unsure, and a real face may go on reacting.", "rev-vdW-DF2": 0.0, "r²SCAN+rVV10": 0.0, "optB88-vdW": 0.0, "RPBE": 0.0}, {"member": "B2H6", "note": "In the model all sites are alike, and each fragment and top has the best place that was found, so on this face every site can act as the step's edge, and the terraces have no paths of their own. As the precursor lands, a ligand already lets go of much of its hold on the metal, so its binding includes that, and its first barriers aren't those of the whole molecule. Whether a search finds such a form is partly chance, and can make similar precursors' binding differ by over 2 eV. The precursor's carbon has no sink in the model's main runs, so any that stays shuts the face, and limits the growth by assumption. A lack of deposition by the precursor alone, or a window's upper end, is therefore no sign that it's stable. In the other limit, if its carbon can also become graphite with no barrier, which may be too easy, the precursor alone first goes on depositing at 125 °C in rev-vdW-DF2. Only bare C atoms and chains become graphite, so any other fragments can jam the face, and delay that by over 100 K. Near or below the simulated amounts of B* and C*, DFT's layers rebuild the face or react, so their saturation is unsure, and a real face may go on reacting.", "rev-vdW-DF2": 0.0, "r²SCAN+rVV10": 0.0, "optB88-vdW": 0.0, "RPBE": 0.0}, {"member": "CH3OH", "note": "In the model all sites are alike, and each fragment and top has the best place that was found, so on this face every site can act as the step's edge, and the terraces have no paths of their own. As the precursor lands, a ligand already lets go of much of its hold on the metal, so its binding includes that, and its first barriers aren't those of the whole molecule. Whether a search finds such a form is partly chance, and can make similar precursors' binding differ by over 2 eV. The precursor's carbon has no sink in the model's main runs, so any that stays shuts the face, and limits the growth by assumption. A lack of deposition by the precursor alone, or a window's upper end, is therefore no sign that it's stable. In the other limit, if its carbon can also become graphite with no barrier, which may be too easy, the precursor alone first goes on depositing at 125 °C in rev-vdW-DF2. Only bare C atoms and chains become graphite, so any other fragments can jam the face, and delay that by over 100 K. Near or below the simulated amounts of C*, DFT's layers rebuild the face or react, so their saturation is unsure, and a real face may go on reacting.", "rev-vdW-DF2": 0.0, "r²SCAN+rVV10": 0.0, "optB88-vdW": 0.0, "RPBE": 0.0}, {"member": "H2", "note": "With shared crowding, 250 K. The precursor's own deposition leaves 0 K of rev-vdW-DF2's window if its carbon can also become graphite with no barrier. At 275 °C rev-vdW-DF2 favours solid C after Rh(acac)(CO)2, by 1.07 eV an atom. The model keeps such atoms on top, for another dose to remove, so a real film may be less pure, or that solid. In the model all sites are alike, and each fragment and top has the best place that was found, so on this face every site can act as the step's edge, and the terraces have no paths of their own. As the precursor lands, a ligand already lets go of much of its hold on the metal, so its binding includes that, and its first barriers aren't those of the whole molecule. Whether a search finds such a form is partly chance, and can make similar precursors' binding differ by over 2 eV. The precursor's carbon has no sink in the model's main runs, so any that stays shuts the face, and limits the growth by assumption. A lack of deposition by the precursor alone, or a window's upper end, is therefore no sign that it's stable. In the other limit, if its carbon can also become graphite with no barrier, which may be too easy, the precursor alone first goes on depositing at 125 °C in rev-vdW-DF2. Only bare C atoms and chains become graphite, so any other fragments can jam the face, and delay that by over 100 K. Near or below the simulated amounts of C*, DFT's layers rebuild the face or react, so their saturation is unsure, and a real face may go on reacting.", "rev-vdW-DF2": 275.0, "r²SCAN+rVV10": 275.0, "optB88-vdW": 300.0, "RPBE": 300.0}, {"member": "H2O", "note": "With shared crowding, 0 K. The precursor's own deposition leaves 0 K of rev-vdW-DF2's window if its carbon can also become graphite with no barrier. At 275 °C rev-vdW-DF2 favours solid C after Rh(acac)(CO)2, by 1.05 eV an atom. The model keeps such atoms on top, for another dose to remove, so a real film may be less pure, or that solid. In the model all sites are alike, and each fragment and top has the best place that was found, so on this face every site can act as the step's edge, and the terraces have no paths of their own. As the precursor lands, a ligand already lets go of much of its hold on the metal, so its binding includes that, and its first barriers aren't those of the whole molecule. Whether a search finds such a form is partly chance, and can make similar precursors' binding differ by over 2 eV. The precursor's carbon has no sink in the model's main runs, so any that stays shuts the face, and limits the growth by assumption. A lack of deposition by the precursor alone, or a window's upper end, is therefore no sign that it's stable. In the other limit, if its carbon can also become graphite with no barrier, which may be too easy, the precursor alone first goes on depositing at 125 °C in rev-vdW-DF2. Only bare C atoms and chains become graphite, so any other fragments can jam the face, and delay that by over 100 K. At 125 °C in r²SCAN+rVV10 the cycles don't settle, but swing, and their mean is given. Such swings need the model's uniform layer, and may not be real. Near or below the simulated amounts of C*, DFT's layers rebuild the face or react, so their saturation is unsure, and a real face may go on reacting.", "rev-vdW-DF2": 300.0, "r²SCAN+rVV10": 275.0, "optB88-vdW": 300.0, "RPBE": 250.0}, {"member": "HCOOH", "note": "With shared crowding, 25 K. The precursor's own deposition leaves 0 K of rev-vdW-DF2's window if its carbon can also become graphite with no barrier. At 375 °C rev-vdW-DF2 favours solid C after Rh(acac)(CO)2, by 0.97 eV an atom. The model keeps such atoms on top, for another dose to remove, so a real film may be less pure, or that solid. In the model all sites are alike, and each fragment and top has the best place that was found, so on this face every site can act as the step's edge, and the terraces have no paths of their own. As the precursor lands, a ligand already lets go of much of its hold on the metal, so its binding includes that, and its first barriers aren't those of the whole molecule. Whether a search finds such a form is partly chance, and can make similar precursors' binding differ by over 2 eV. The precursor's carbon has no sink in the model's main runs, so any that stays shuts the face, and limits the growth by assumption. A lack of deposition by the precursor alone, or a window's upper end, is therefore no sign that it's stable. In the other limit, if its carbon can also become graphite with no barrier, which may be too easy, the precursor alone first goes on depositing at 125 °C in rev-vdW-DF2. Only bare C atoms and chains become graphite, so any other fragments can jam the face, and delay that by over 100 K.", "rev-vdW-DF2": 100.0, "r²SCAN+rVV10": 75.0, "optB88-vdW": 100.0, "RPBE": 0.0}, {"member": "N2H4", "note": "With shared crowding, 50 K. The precursor's own deposition leaves 0 K of rev-vdW-DF2's window if its carbon can also become graphite with no barrier. At 325 °C rev-vdW-DF2 favours solid C after Rh(acac)(CO)2, by 1.02 eV an atom. The model keeps such atoms on top, for another dose to remove, so a real film may be less pure, or that solid. In the model all sites are alike, and each fragment and top has the best place that was found, so on this face every site can act as the step's edge, and the terraces have no paths of their own. As the precursor lands, a ligand already lets go of much of its hold on the metal, so its binding includes that, and its first barriers aren't those of the whole molecule. Whether a search finds such a form is partly chance, and can make similar precursors' binding differ by over 2 eV. The precursor's carbon has no sink in the model's main runs, so any that stays shuts the face, and limits the growth by assumption. A lack of deposition by the precursor alone, or a window's upper end, is therefore no sign that it's stable. In the other limit, if its carbon can also become graphite with no barrier, which may be too easy, the precursor alone first goes on depositing at 125 °C in rev-vdW-DF2. Only bare C atoms and chains become graphite, so any other fragments can jam the face, and delay that by over 100 K.", "rev-vdW-DF2": 175.0, "r²SCAN+rVV10": 200.0, "optB88-vdW": 150.0, "RPBE": 175.0}, {"member": "NH3", "note": "With shared crowding, 0 K. The precursor's own deposition leaves 0 K of rev-vdW-DF2's window if its carbon can also become graphite with no barrier. At 375 °C rev-vdW-DF2 favours solid C after Rh(acac)(CO)2, by 0.97 eV an atom. The model keeps such atoms on top, for another dose to remove, so a real film may be less pure, or that solid. In the model all sites are alike, and each fragment and top has the best place that was found, so on this face every site can act as the step's edge, and the terraces have no paths of their own. As the precursor lands, a ligand already lets go of much of its hold on the metal, so its binding includes that, and its first barriers aren't those of the whole molecule. Whether a search finds such a form is partly chance, and can make similar precursors' binding differ by over 2 eV. The precursor's carbon has no sink in the model's main runs, so any that stays shuts the face, and limits the growth by assumption. A lack of deposition by the precursor alone, or a window's upper end, is therefore no sign that it's stable. In the other limit, if its carbon can also become graphite with no barrier, which may be too easy, the precursor alone first goes on depositing at 125 °C in rev-vdW-DF2. Only bare C atoms and chains become graphite, so any other fragments can jam the face, and delay that by over 100 K. Near or below the simulated amounts of C*, DFT's layers rebuild the face or react, so their saturation is unsure, and a real face may go on reacting.", "rev-vdW-DF2": 75.0, "r²SCAN+rVV10": 50.0, "optB88-vdW": 75.0, "RPBE": 100.0}, {"member": "O2", "note": "With shared crowding, 25 K. The precursor's own deposition leaves 0 K of rev-vdW-DF2's window if its carbon can also become graphite with no barrier. At 275 °C rev-vdW-DF2 favours solid C after Rh(acac)(CO)2, by 1.05 eV an atom; and RhO2 after O2, by 0.46 eV an atom. The model keeps such atoms on top, for another dose to remove, so a real film may be less pure, or that solid. In the model all sites are alike, and each fragment and top has the best place that was found, so on this face every site can act as the step's edge, and the terraces have no paths of their own. As the precursor lands, a ligand already lets go of much of its hold on the metal, so its binding includes that, and its first barriers aren't those of the whole molecule. Whether a search finds such a form is partly chance, and can make similar precursors' binding differ by over 2 eV. The precursor's carbon has no sink in the model's main runs, so any that stays shuts the face, and limits the growth by assumption. A lack of deposition by the precursor alone, or a window's upper end, is therefore no sign that it's stable. In the other limit, if its carbon can also become graphite with no barrier, which may be too easy, the precursor alone first goes on depositing at 125 °C in rev-vdW-DF2. Only bare C atoms and chains become graphite, so any other fragments can jam the face, and delay that by over 100 K. RhO2 leaves as fast as its vapour pressure in the model allows at 350 to 425 °C in RPBE. That rate is an upper bound, and the pressure can be several powers of ten off, so any etching, onset or end of growth there is unsure. In rev-vdW-DF2 at 50 to 150 and 325 to 650 °C the cycles leave over 1.5 units of adsorbed oxide on each nm². It's crowded by its footprint, a rough rule on which the growth can depend strongly. Near or below the simulated amounts of C* and O*, DFT's layers rebuild the face or react, so their saturation is unsure, and a real face may go on reacting.", "rev-vdW-DF2": 275.0, "r²SCAN+rVV10": 275.0, "optB88-vdW": 300.0, "RPBE": 275.0}, {"member": "O2 and then H2", "note": "With shared crowding, 300 K. The precursor's own deposition leaves 50 K of rev-vdW-DF2's window if its carbon can also become graphite with no barrier. At 250 °C rev-vdW-DF2 favours solid C after Rh(acac)(CO)2, by 1.11 eV an atom; and RhO2 after O2, by 0.48 eV an atom. The model keeps such atoms on top, for another dose to remove, so a real film may be less pure, or that solid. In the model all sites are alike, and each fragment and top has the best place that was found, so on this face every site can act as the step's edge, and the terraces have no paths of their own. As the precursor lands, a ligand already lets go of much of its hold on the metal, so its binding includes that, and its first barriers aren't those of the whole molecule. Whether a search finds such a form is partly chance, and can make similar precursors' binding differ by over 2 eV. The precursor's carbon has no sink in the model's main runs, so any that stays shuts the face, and limits the growth by assumption. A lack of deposition by the precursor alone, or a window's upper end, is therefore no sign that it's stable. In the other limit, if its carbon can also become graphite with no barrier, which may be too easy, the precursor alone first goes on depositing at 125 °C in rev-vdW-DF2. Only bare C atoms and chains become graphite, so any other fragments can jam the face, and delay that by over 100 K. RhO2 leaves as fast as its vapour pressure in the model allows at 350 to 425 °C in RPBE. That rate is an upper bound, and the pressure can be several powers of ten off, so any etching, onset or end of growth there is unsure. At 125 °C in r²SCAN+rVV10; 50 °C in RPBE the cycles don't settle, but swing, and their mean is given. Such swings need the model's uniform layer, and may not be real. Near or below the simulated amounts of C* and O*, DFT's layers rebuild the face or react, so their saturation is unsure, and a real face may go on reacting.", "rev-vdW-DF2": 350.0, "r²SCAN+rVV10": 325.0, "optB88-vdW": 350.0, "RPBE": 300.0}, {"member": "O3", "note": "With shared crowding, 25 K. The precursor's own deposition leaves 50 K of rev-vdW-DF2's window if its carbon can also become graphite with no barrier. At 250 °C rev-vdW-DF2 favours solid C after Rh(acac)(CO)2, by 1.07 eV an atom; and RhO2 after O3, by 1.06 eV an atom. The model keeps such atoms on top, for another dose to remove, so a real film may be less pure, or that solid. In the model all sites are alike, and each fragment and top has the best place that was found, so on this face every site can act as the step's edge, and the terraces have no paths of their own. As the precursor lands, a ligand already lets go of much of its hold on the metal, so its binding includes that, and its first barriers aren't those of the whole molecule. Whether a search finds such a form is partly chance, and can make similar precursors' binding differ by over 2 eV. The precursor's carbon has no sink in the model's main runs, so any that stays shuts the face, and limits the growth by assumption. A lack of deposition by the precursor alone, or a window's upper end, is therefore no sign that it's stable. In the other limit, if its carbon can also become graphite with no barrier, which may be too easy, the precursor alone first goes on depositing at 125 °C in rev-vdW-DF2. Only bare C atoms and chains become graphite, so any other fragments can jam the face, and delay that by over 100 K. RhO2 leaves as fast as its vapour pressure in the model allows at 375 to 650 °C in RPBE. That rate is an upper bound, and the pressure can be several powers of ten off, so any etching, onset or end of growth there is unsure. In rev-vdW-DF2 at 50 to 200 and 325 to 650 °C the cycles leave over 1.5 units of adsorbed oxide on each nm². It's crowded by its footprint, a rough rule on which the growth can depend strongly. Near or below the simulated amounts of C* and O*, DFT's layers rebuild the face or react, so their saturation is unsure, and a real face may go on reacting.", "rev-vdW-DF2": 350.0, "r²SCAN+rVV10": 275.0, "optB88-vdW": 350.0, "RPBE": 350.0}, {"member": "O3 and then H2", "note": "With shared crowding, 225 K. The precursor's own deposition leaves 50 K of rev-vdW-DF2's window if its carbon can also become graphite with no barrier. At 250 °C rev-vdW-DF2 favours solid C after Rh(acac)(CO)2, by 1.11 eV an atom; and RhO2 after O3, by 1.06 eV an atom. The model keeps such atoms on top, for another dose to remove, so a real film may be less pure, or that solid. In the model all sites are alike, and each fragment and top has the best place that was found, so on this face every site can act as the step's edge, and the terraces have no paths of their own. As the precursor lands, a ligand already lets go of much of its hold on the metal, so its binding includes that, and its first barriers aren't those of the whole molecule. Whether a search finds such a form is partly chance, and can make similar precursors' binding differ by over 2 eV. The precursor's carbon has no sink in the model's main runs, so any that stays shuts the face, and limits the growth by assumption. A lack of deposition by the precursor alone, or a window's upper end, is therefore no sign that it's stable. In the other limit, if its carbon can also become graphite with no barrier, which may be too easy, the precursor alone first goes on depositing at 125 °C in rev-vdW-DF2. Only bare C atoms and chains become graphite, so any other fragments can jam the face, and delay that by over 100 K. RhO2 leaves as fast as its vapour pressure in the model allows at 375 to 650 °C in RPBE. That rate is an upper bound, and the pressure can be several powers of ten off, so any etching, onset or end of growth there is unsure. At 125 °C in r²SCAN+rVV10 the cycles don't settle, but swing, and their mean is given. Such swings need the model's uniform layer, and may not be real. Near or below the simulated amounts of C* and O*, DFT's layers rebuild the face or react, so their saturation is unsure, and a real face may go on reacting.", "rev-vdW-DF2": 350.0, "r²SCAN+rVV10": 375.0, "optB88-vdW": 350.0, "RPBE": 325.0}, {"member": "Si2H6", "note": "In the model all sites are alike, and each fragment and top has the best place that was found, so on this face every site can act as the step's edge, and the terraces have no paths of their own. As the precursor lands, a ligand already lets go of much of its hold on the metal, so its binding includes that, and its first barriers aren't those of the whole molecule. Whether a search finds such a form is partly chance, and can make similar precursors' binding differ by over 2 eV. The precursor's carbon has no sink in the model's main runs, so any that stays shuts the face, and limits the growth by assumption. A lack of deposition by the precursor alone, or a window's upper end, is therefore no sign that it's stable. In the other limit, if its carbon can also become graphite with no barrier, which may be too easy, the precursor alone first goes on depositing at 125 °C in rev-vdW-DF2. Only bare C atoms and chains become graphite, so any other fragments can jam the face, and delay that by over 100 K. Near or below the simulated amounts of C* and Si*, DFT's layers rebuild the face or react, so their saturation is unsure, and a real face may go on reacting.", "rev-vdW-DF2": 0.0, "r²SCAN+rVV10": 0.0, "optB88-vdW": 0.0, "RPBE": 0.0}, {"member": "SiH4", "note": "In the model all sites are alike, and each fragment and top has the best place that was found, so on this face every site can act as the step's edge, and the terraces have no paths of their own. As the precursor lands, a ligand already lets go of much of its hold on the metal, so its binding includes that, and its first barriers aren't those of the whole molecule. Whether a search finds such a form is partly chance, and can make similar precursors' binding differ by over 2 eV. The precursor's carbon has no sink in the model's main runs, so any that stays shuts the face, and limits the growth by assumption. A lack of deposition by the precursor alone, or a window's upper end, is therefore no sign that it's stable. In the other limit, if its carbon can also become graphite with no barrier, which may be too easy, the precursor alone first goes on depositing at 125 °C in rev-vdW-DF2. Only bare C atoms and chains become graphite, so any other fragments can jam the face, and delay that by over 100 K. Near or below the simulated amounts of C* and Si*, DFT's layers rebuild the face or react, so their saturation is unsure, and a real face may go on reacting.", "rev-vdW-DF2": 0.0, "r²SCAN+rVV10": 0.0, "optB88-vdW": 0.0, "RPBE": 0.0}], "agreement": {"margin": 25.0, "all methods but RPBE": {"on_each_member's_sign": {"agree": 9, "disagree": 0, "too_close_to_tell": 5}, "on_each_pair's_order": {"agree": 71, "disagree": 0, "too_close_to_tell": 20}}, "all methods": {"on_each_member's_sign": {"agree": 8, "disagree": 0, "too_close_to_tell": 6}, "on_each_pair's_order": {"agree": 63, "disagree": 1, "too_close_to_tell": 27}}, "r²SCAN+rVV10 against rev-vdW-DF2": {"on_each_member's_sign": {"agree": 9, "disagree": 0, "too_close_to_tell": 5}, "on_each_pair's_order": {"agree": 71, "disagree": 0, "too_close_to_tell": 20}, "mean_difference": -8.93, "mean_absolute_difference_as_percent_of_the_mean_size": 10.0, "mean_absolute_difference_in_changes_between_members_as_percent_of_their_mean_size": 15.1}, "optB88-vdW against rev-vdW-DF2": {"on_each_member's_sign": {"agree": 9, "disagree": 0, "too_close_to_tell": 5}, "on_each_pair's_order": {"agree": 74, "disagree": 0, "too_close_to_tell": 17}, "mean_difference": 1.79, "mean_absolute_difference_as_percent_of_the_mean_size": 3.3, "mean_absolute_difference_in_changes_between_members_as_percent_of_their_mean_size": 5.9}, "RPBE against rev-vdW-DF2": {"on_each_member's_sign": {"agree": 8, "disagree": 0, "too_close_to_tell": 6}, "on_each_pair's_order": {"agree": 66, "disagree": 0, "too_close_to_tell": 25}, "mean_difference": -12.5, "mean_absolute_difference_as_percent_of_the_mean_size": 12.2, "mean_absolute_difference_in_changes_between_members_as_percent_of_their_mean_size": 19.6}}}]}